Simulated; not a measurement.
{"formula": "AgBi4F13", "space_group": "I-4", "property": "quasiparticle band gap", "method": {"name": "G₀W₀ from r²SCAN with the DFT code's correction for the incomplete basis, without phonons or spin–orbit coupling, but for the values that name the coupling", "program": "The DFT code, with the basis correction from", "known_error": "In our tests on 29 compounds of Ag, G₀W₀ from r²SCAN with the basis correction and the self-energy's diagonal alone missed 16 measured band gaps by 0.2 eV on average (by 7% in the median) and by 0.4 at worst, and was too wide in 4 and too narrow in 12. It lay from 0.27 eV below to 0.70 eV above the 13 measured optical gaps, which excitons can lower, and differed from them by 9% in the median. Spin–orbit coupling was included in those tests. In our tests on nine simple compounds of Tl, Pb or Bi, with an extrapolated basis, G₀W₀ from r²SCAN was 0.3 eV too wide on average with spin–orbit coupling."}, "notes": ["For the gap with spin–orbit coupling, each band edge is moved as the coupling moves it in r²SCAN.", "Excitons absorb light below this gap: in our calculations on halides by 0.1 eV in a network with a narrow gap, as in PbI₂, and by 0.5 to 2.3 eV where the gap is wide or the complexes are separate, as in NaCl, LiF and Cs₂TiBr₆.", "Coordinates of k are in the reciprocal axes of the conventional cell."], "structure": {"cell": {"a": 9.093, "c": 6.043}, "sites": [["Ag", "2a", 0, 0, 0], ["Bi", "8g", 0.0618, 0.2976, 0.5095], ["F", "2c", 0, 0.5, 0.25], ["F", "8g", 0.0665, 0.3588, 0.8935], ["F", "8g", 0.0834, 0.8588, 0.6871], ["F", "8g", 0.1204, 0.7704, 0.2765]], "relaxed_in": "r²SCAN", "starting_structure": "a guess, made by putting other elements into another crystal's structure, and relaxing or resizing it with learned potentials"}, "values": {"band_gap_eV": 7.41, "gap_type": "indirect", "valence_top_at": "zone-boundary point k = (0.5, 0.5, 0)", "conduction_bottom_at": "near k = (0, 0, 0.6)", "least_direct_gap_eV": 7.48, "least_direct_gap_at": "near k = (0.21, 0.21, 0.63)", "numerical_error_eV": 0.27, "quasiparticle_weight_at_valence_top": 0.79, "quasiparticle_weight_at_conduction_bottom": 0.84, "gap_between_the_same_states_in_r²SCAN_eV": 4.33, "gap_between_the_same_states_with_bare_exchange_eV": null, "band_gap_with_spin_orbit_eV": 6.58, "gap_type_with_spin_orbit": "indirect, but nearly direct", "conduction_bottom_with_spin_orbit_at": "near k = (0.21, 0.21, 0.63)", "least_direct_gap_with_spin_orbit_eV": 6.63}, "ground_state": {"method": "r²SCAN", "program": "dft", "energy_above_hull_meV_per_atom": 0, "band_gap_eV": 4.33, "band_gap_with_spin_orbit_eV": 3.49, "magnetic_order": "none"}, "notes_on_the_results": {"notes": ["On 27 k-points, with the screening and the empty bands cut off at 100 eV, G₀W₀'s gap is an unconverged 6.73 eV between the final edge states. Extrapolating the mesh, from 8 and 27 points, changes that by 0.00 eV. The DFT code's own correction for the incomplete basis, taken from two further runs on that finer mesh, one without it and one with it and with the program's own choice of bands and screening cutoff, changes it by +0.67 eV. An edge lies between the mesh's points, where the correction is interpolated. The numerical error is about ±0.27 eV, mostly from the basis. The basis's share of that error isn't measured for this crystal, but is taken as 40% of the correction, and at least 0.25 eV.", "An edge lies at a k-point that only the coarser mesh has, so the gap with bare exchange isn't given.", "The compact d levels of Ag converge very slowly with the basis in GW, so where they form a band edge, the gap rests on the DFT code's correction for that basis, and may be off by a few tenths of an eV.", "As is usual, this G₀W₀ takes only the self-energy's diagonal, and linearises the quasiparticle equation. The weights Z are from the runs without the basis correction.", "The DFT code gives the quasiparticle levels and their correction for the basis, and our own scripts extrapolate them in k-points and interpolate them onto a denser mesh of k-points."]}, "run_times": {"this_property": ["G₀W₀@r²SCAN quasiparticle energies with their ground state (18 atoms, 2×2×2 k-mesh, 652 bands, 100 eV screening cutoff): 33 s on 4 vCPUs (Intel Xeon).", "G₀W₀@r²SCAN quasiparticle energies with their ground state (18 atoms, 3×3×3 k-mesh, 652 bands, 100 eV screening cutoff): 20 s on 16 vCPUs (Intel Xeon).", "r²SCAN single point with band energies, 2 runs (18 atoms, 45 k-points): 17 s (bands at 5 k-points) and 20 s (bands at 4 k-points) on 4 vCPUs (Intel Xeon).", "G₀W₀@r²SCAN quasiparticle energies without the basis correction, with their ground state (18 atoms, 3×3×3 k-mesh, 652 bands, 100 eV screening cutoff): 1.8 min on 4 vCPUs (Intel Xeon).", "G₀W₀@r²SCAN quasiparticle energies with the basis correction, with their ground state (18 atoms, 3×3×3 k-mesh, 432 bands, 100 eV screening cutoff): 91 s on 4 vCPUs (Intel Xeon).", "r²SCAN+SOC single point with band energies (18 atoms, 45 k-points, with a search for the band edges over many further k-points): 35 s on 16 vCPUs (Intel Xeon).", "Together these used 33 vCPU-minutes."]}}